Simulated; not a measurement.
{"formula": "Y5Sc5Sn6", "space_group": "Amm2", "property": "orbital make-up of the electronic states", "method": {"name": "r²SCAN, with Löwdin's projections of the states", "program": "our DFT code", "known_error": "In our tests on 61 crystals, our DFT code and VASP agreed within 0.05 eV on a centre and 1 point on a share nine times in ten, but another choice of orbitals often changes a share by 10 to 60% of itself, and typically moves a centre by 0.1 eV, or by 0.3 for an early metal's d and 0.7 for a metal's p."}, "notes": ["Our DFT code projects the states on free atoms' orbitals, made orthogonal by Löwdin's method, and our own script averages over energy, so counts and shares are approximate.", "A shell's centre is the mean energy of the middle 80% of its filled states, over all its element's atoms, and its marks are the means around their 10% and 90% points. Its count includes its share of the bonds, so a formally empty shell has one too.", "Energies are from the Fermi level, and states are counted down to −17 eV. A shell may have gaps between its marks, so its centre is a mean and needn't be a level. Weight in a distant band can pull a mark far out, and the centre too.", "Densities of states are of both spins, and are converged to about 5%, except beside narrow peaks and in dips. Those at the Fermi level are averaged over about 0.1 eV, so beside a steep edge they take in its tail.", "The rest of the states lies in shells that aren't named, such as most elements' outer s, or in no orbital, as between the atoms. Most metals' empty p shells aren't projected on, so their neighbours' counts and shares take in part of that weight.", "The d shells of Y and Sc are wide enough to take in part of the neighbours' states, so their weight in the filled states and at the Fermi level can be too high.", "These states are calculated without spin–orbit coupling, which would split Sn 5p."], "caution": "The crystal's structure or ground state is in some doubt; see the notes after the results.", "structure": {"cell": {"a": 6.264, "b": 15.059, "c": 8.757}, "sites": [["Y", "2a", 0, 0, 0], ["Y", "4d", 0, 0.1189, 0.3644], ["Y", "4e", 0.5, 0.1199, 0.1241], ["Sc", "2b", 0.5, 0, 0.4876], ["Sc", "8f", 0.2506, 0.1672, 0.7441], ["Sn", "2a", 0, 0, 0.6437], ["Sn", "2b", 0.5, 0, 0.8397], ["Sn", "4d", 0, 0.2002, 0.0446], ["Sn", "4e", 0.5, 0.1955, 0.4457]], "relaxed_in": "r²SCAN", "starting_structure": "a guess, made by putting other elements into another crystal's structure, and relaxing or resizing it with learned potentials"}, "values": {"filled_shells": {"Y 4d": {"electrons_per_atom": 2.1, "centre_eV": -1.55, "lower_mark_eV": -5.4, "upper_mark_eV": -0.3}, "Sc 3d": {"electrons_per_atom": 1.8, "centre_eV": -1.51, "lower_mark_eV": -4.7, "upper_mark_eV": -0.2}, "Sn 5s": {"electrons_per_atom": 1.4, "centre_eV": -7.59, "lower_mark_eV": -8.6, "upper_mark_eV": -5.4}, "Sn 5p": {"electrons_per_atom": 3.3, "centre_eV": -2.26, "lower_mark_eV": -4.0, "upper_mark_eV": -0.9}}, "states_at_the_fermi_level_per_eV_per_atom": 0.51, "mean_states_per_eV_per_atom_in_ranges_from_the_fermi_level": {"−1.5 to 0 eV": 0.71, "−0.3 to 0 eV": 0.5, "0 to 0.3 eV": 0.74, "0 to 1.5 eV": 0.87}, "shares_at_the_fermi_level_percent": {"Sc 3d": 53, "Y 4d": 35, "Sn 5p": 5, "the rest": 7}, "states_at_the_fermi_level_per_eV_per_atom_of_its_element": {"Y 4d": 0.58, "Sc 3d": 0.86, "Sn 5s": 0.006, "Sn 5p": 0.062}}, "ground_state": {"method": "r²SCAN", "program": "our DFT code", "energy_above_hull_meV_per_atom": 4, "magnetic_order": "ferromagnetic", "kind_of_order_is_decided_in_this_method": false}, "notes_on_the_results": {"notes": ["Within 1.5 eV of the Fermi level the density of states, per eV and atom and averaged over about 0.1 eV, is highest (1.13) at +1.20 eV. Within 1.5 eV of the Fermi level it is lowest (0.49) at −0.10 eV.", "The remaining notes are on the crystal's structure and ground state.", "The magnetic order is undecided, since the lowest states are too close to rank with confidence. DFT often gives a metal weak moments that the real one lacks, so this one's may not be real."]}, "run_times": {"this_property": ["Our DFT code, r²SCAN single point with density of states (16 atoms, 150 k-points, 891-point k-mesh for the density of states, spin-polarised): 4.3 min on 16 vCPUs (AMD EPYC)."]}}